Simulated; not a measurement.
{"series": "Paramagnetic pairs with F on a site of O in monoclinic ZrO₂, at the charge 0", "what_changes": "its partner (a small v is a vacancy)", "about": "These values are gathered from the members' own records, and the series may have further members that aren't given here. A pair of members is compared in the methods that have both. The methods disagree on it if two put it in opposite orders, each by more than any stated margin, and it's otherwise too close to tell if one is within that margin. Signs are counted likewise. A percentage is null where the mean size is within the margin. Agreement between methods doesn't show that they're right.", "quantities": [{"quantity": "the principal hyperfine coupling of ¹⁷O, for the shell and along the axis where it's largest in HSE06, in MHz", "methods_and_checks": ["These are calculated by DFT in VASP, in HSE06, a dielectric-dependent PBE0, r²SCAN and PBEsol, all at HSE06's static structure, with no spin–orbit coupling. Even in the hybrids, a small isotropic part can be off by tens of per cent or more for that reason, as each record's tests on radicals show. Each cell has one k-point. For the same spin density a coupling goes as 1/S. Against measured couplings, HSE06's median error in size was 7% for nuclei other than transition-metal guests' own, which passed our check, and 39% for those, which missed it: d³ and d⁵ ions were too small, and the d⁷ and d⁸ ions of Co, Ni and Cu too large."], "members": [{"member": "C_O, S = 1/2", "note": "on site 1 of O's 2 kinds (4 Zr at a mean 2.21 Å in the crystal) and site 2 of O's 2 kinds (3 Zr at a mean 2.09 Å in the crystal); a small coupling of Zr is rough; never the lowest charge", "HSE06": -41.1, "DD-PBE0": -40.8, "r²SCAN": -45.3, "PBEsol": -39.3}, {"member": "Ca_Zr, S = 1/2", "note": "on site 2 of O's 2 kinds (3 Zr at a mean 2.09 Å in the crystal); a small coupling of Zr is rough; never the lowest charge", "HSE06": -241.0, "DD-PBE0": -233.0, "r²SCAN": -262.0, "PBEsol": -188.0}, {"member": "Ge_Zr, S = 1/2", "note": "on site 2 of O's 2 kinds (3 Zr at a mean 2.09 Å in the crystal); a small coupling of Zr is rough; never the lowest charge", "HSE06": -115.0, "DD-PBE0": -113.0, "r²SCAN": -118.0, "PBEsol": -100.0}, {"member": "Hf_Zr, S = 1/2", "note": "on site 2 of O's 2 kinds (3 Zr at a mean 2.09 Å in the crystal); a small coupling of Zr is rough; the PAW file's error in its metal's a is large", "HSE06": -10.8, "DD-PBE0": -10.7, "r²SCAN": -13.8, "PBEsol": -7.84}, {"member": "Mg_Zr, S = 1/2", "note": "on site 2 of O's 2 kinds (3 Zr at a mean 2.09 Å in the crystal); a small coupling of Zr is rough; never the lowest charge", "HSE06": -299.0, "DD-PBE0": -291.0, "r²SCAN": -326.0, "PBEsol": -205.0}, {"member": "Nb_Zr, S = 1", "note": "on site 2 of O's 2 kinds (3 Zr at a mean 2.09 Å in the crystal); a small coupling of Zr is rough; the PAW file's error in its metal's a is large", "HSE06": 5.39, "DD-PBE0": 5.25, "r²SCAN": 1.8, "PBEsol": 5.74}, {"member": "Si_Zr, S = 1/2", "note": "on site 1 of O's 2 kinds (4 Zr at a mean 2.21 Å in the crystal); a small coupling of Zr is rough; never the lowest charge", "HSE06": -79.3, "DD-PBE0": -79.0, "r²SCAN": -80.0, "PBEsol": -75.4}, {"member": "Sr_Zr, S = 1/2", "note": "on site 2 of O's 2 kinds (3 Zr at a mean 2.09 Å in the crystal); a small coupling of Zr is rough; never the lowest charge", "HSE06": -236.0, "DD-PBE0": -228.0, "r²SCAN": -255.0, "PBEsol": -189.0}, {"member": "Ti_Zr, S = 1/2", "note": "on site 2 of O's 2 kinds (3 Zr at a mean 2.09 Å in the crystal); a small coupling of Zr is rough; the PAW file's error in its metal's a is large", "HSE06": 6.77, "DD-PBE0": 6.7, "r²SCAN": 4.95, "PBEsol": 7.5}, {"member": "v_O, S = 1/2", "note": "on site 1 of O's 2 kinds (4 Zr at a mean 2.21 Å in the crystal) and site 2 of O's 2 kinds (3 Zr at a mean 2.09 Å in the crystal); a small coupling of Zr is rough; the PAW file's error in its metal's a is large", "HSE06": -9.27, "DD-PBE0": -9.22, "r²SCAN": -12.1, "PBEsol": -7.52}], "agreement": {"margin": 1.0, "all methods": {"on_each_member's_sign": {"agree": 10, "disagree": 0}, "on_each_pair's_order": {"agree": 43, "disagree": 0, "too_close_to_tell": 2}}, "DD-PBE0 against HSE06": {"on_each_member's_sign": {"agree": 10, "disagree": 0}, "on_each_pair's_order": {"agree": 45, "disagree": 0}, "mean_difference": 2.65, "mean_absolute_difference_as_percent_of_the_mean_size": 2.6, "mean_absolute_difference_in_changes_between_members_as_percent_of_their_mean_size": 2.9}, "r²SCAN against HSE06": {"on_each_member's_sign": {"agree": 10, "disagree": 0}, "on_each_pair's_order": {"agree": 45, "disagree": 0}, "mean_difference": -8.61, "mean_absolute_difference_as_percent_of_the_mean_size": 8.3, "mean_absolute_difference_in_changes_between_members_as_percent_of_their_mean_size": 7.6}, "PBEsol against HSE06": {"on_each_member's_sign": {"agree": 10, "disagree": 0}, "on_each_pair's_order": {"agree": 43, "disagree": 0, "too_close_to_tell": 2}, "mean_difference": 22.0, "mean_absolute_difference_as_percent_of_the_mean_size": 21.1, "mean_absolute_difference_in_changes_between_members_as_percent_of_their_mean_size": 24.8}}}, {"quantity": "the principal hyperfine coupling of ⁹¹Zr, for the shell and along the axis where it's largest in HSE06, in MHz", "methods_and_checks": ["These are calculated by DFT in VASP, in HSE06, a dielectric-dependent PBE0, r²SCAN and PBEsol, all at HSE06's static structure, with no spin–orbit coupling. Even in the hybrids, a small isotropic part can be off by tens of per cent or more for that reason, as each record's tests on radicals show. Each cell has one k-point. For the same spin density a coupling goes as 1/S. Against measured couplings, HSE06's median error in size was 7% for nuclei other than transition-metal guests' own, which passed our check, and 39% for those, which missed it: d³ and d⁵ ions were too small, and the d⁷ and d⁸ ions of Co, Ni and Cu too large."], "members": [{"member": "C_O, S = 1/2", "note": "on site 1 of O's 2 kinds (4 Zr at a mean 2.21 Å in the crystal) and site 2 of O's 2 kinds (3 Zr at a mean 2.09 Å in the crystal); a small coupling of Zr is rough; never the lowest charge", "HSE06": -82.0, "DD-PBE0": -79.9, "r²SCAN": -73.3, "PBEsol": -59.2}, {"member": "Ca_Zr, S = 1/2", "note": "on site 2 of O's 2 kinds (3 Zr at a mean 2.09 Å in the crystal); a small coupling of Zr is rough; never the lowest charge", "HSE06": 18.3, "DD-PBE0": 17.4, "r²SCAN": 15.2, "PBEsol": 13.0}, {"member": "Ge_Zr, S = 1/2", "note": "on site 2 of O's 2 kinds (3 Zr at a mean 2.09 Å in the crystal); a small coupling of Zr is rough; never the lowest charge", "HSE06": -5.18, "DD-PBE0": -5.36, "r²SCAN": -4.7, "PBEsol": -5.97}, {"member": "Hf_Zr, S = 1/2", "note": "on site 2 of O's 2 kinds (3 Zr at a mean 2.09 Å in the crystal); a small coupling of Zr is rough; the PAW file's error in its metal's a is large", "HSE06": 102.0, "DD-PBE0": 103.0, "r²SCAN": 83.8, "PBEsol": 63.7}, {"member": "Mg_Zr, S = 1/2", "note": "on site 2 of O's 2 kinds (3 Zr at a mean 2.09 Å in the crystal); a small coupling of Zr is rough; never the lowest charge", "HSE06": 12.6, "DD-PBE0": 12.0, "r²SCAN": 12.0, "PBEsol": 9.69}, {"member": "Nb_Zr, S = 1", "note": "on site 2 of O's 2 kinds (3 Zr at a mean 2.09 Å in the crystal); a small coupling of Zr is rough; the PAW file's error in its metal's a is large", "HSE06": -4.37, "DD-PBE0": -4.38, "r²SCAN": -3.81, "PBEsol": -5.55}, {"member": "Si_Zr, S = 1/2", "note": "on site 1 of O's 2 kinds (4 Zr at a mean 2.21 Å in the crystal); a small coupling of Zr is rough; never the lowest charge", "HSE06": -10.2, "DD-PBE0": -10.2, "r²SCAN": -9.13, "PBEsol": -9.57}, {"member": "Sr_Zr, S = 1/2", "note": "on site 2 of O's 2 kinds (3 Zr at a mean 2.09 Å in the crystal); a small coupling of Zr is rough; never the lowest charge", "HSE06": 18.1, "DD-PBE0": 15.5, "r²SCAN": 14.1, "PBEsol": 11.2}, {"member": "Ti_Zr, S = 1/2", "note": "on site 2 of O's 2 kinds (3 Zr at a mean 2.09 Å in the crystal); a small coupling of Zr is rough; the PAW file's error in its metal's a is large", "HSE06": -5.39, "DD-PBE0": -5.35, "r²SCAN": -4.4, "PBEsol": -6.47}, {"member": "v_O, S = 1/2", "note": "on site 1 of O's 2 kinds (4 Zr at a mean 2.21 Å in the crystal) and site 2 of O's 2 kinds (3 Zr at a mean 2.09 Å in the crystal); a small coupling of Zr is rough; the PAW file's error in its metal's a is large", "HSE06": 68.2, "DD-PBE0": 72.3, "r²SCAN": 51.2, "PBEsol": 53.4}], "agreement": {"margin": 1.0, "all methods": {"on_each_member's_sign": {"agree": 10, "disagree": 0}, "on_each_pair's_order": {"agree": 41, "disagree": 0, "too_close_to_tell": 4}}, "DD-PBE0 against HSE06": {"on_each_member's_sign": {"agree": 10, "disagree": 0}, "on_each_pair's_order": {"agree": 41, "disagree": 0, "too_close_to_tell": 4}, "mean_difference": 0.295, "mean_absolute_difference_as_percent_of_the_mean_size": 3.5, "mean_absolute_difference_in_changes_between_members_as_percent_of_their_mean_size": 3.7}, "r²SCAN against HSE06": {"on_each_member's_sign": {"agree": 10, "disagree": 0}, "on_each_pair's_order": {"agree": 41, "disagree": 0, "too_close_to_tell": 4}, "mean_difference": -3.11, "mean_absolute_difference_as_percent_of_the_mean_size": 16.8, "mean_absolute_difference_in_changes_between_members_as_percent_of_their_mean_size": 16.8}, "PBEsol against HSE06": {"on_each_member's_sign": {"agree": 10, "disagree": 0}, "on_each_pair's_order": {"agree": 41, "disagree": 0, "too_close_to_tell": 4}, "mean_difference": -4.78, "mean_absolute_difference_as_percent_of_the_mean_size": 29.0, "mean_absolute_difference_in_changes_between_members_as_percent_of_their_mean_size": 29.2}}}]}